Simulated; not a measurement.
{"reaction": "VCl4 + AlI3 → VCl3I + AlClI2", "what": "Exchange of ligands in the gas: Cl on V changes places with I on the Al of AlI3.", "about": "One reaction of two uncharged molecules in the gas. The first is a precursor for atomic layer or chemical vapour deposition, a fragment of one or the product of its earlier exchanges, and the other a co-reactant, etchant, by-product or radical that it may meet. Such reactions run where doses overlap, and are only analogues of those on a surface. The reaction was listed by rule, so the same pair may react faster in another way, and its molecules may never have been made. Each is taken as a monomer, though some, such as BH3 and many of Al's, dimerise. Formulas show which atoms are joined, and no multiple bonds.", "method": {"program": "PySCF 2.15.1, in Gaussian basis sets with density fitting. Elements beyond Kr have scalar-relativistic core potentials, and lighter ones no relativity.", "search": "The learned potential OrbMol-v2 searched each molecule's shapes, conformers and spins. It sought the path from random guesses with the bonds half made, and by drawing the free molecules together, and followed each saddle down on both sides. Isomers of one complex are taken to interconvert freely.", "structures": "The lowest few forms of each molecule and the lowest path's saddles were relaxed in ωB97X-D3(BJ), in def2-TZVP with def2-SVP on C and H. So were that path's intermediates, and the reactants' complex and the deepest one where the potential binds them by over 34 kJ/mol, in one whole spin. That functional also gave the harmonic vibrations (by finite differences), the dipoles, the Mayer bond orders and the Hirshfeld charges, whose free atoms are spherical, spin-restricted Hartree–Fock ones.", "energies": "Single points on those structures in def2-TZVPD, with no counterpoise correction. ωB97M-V is the main method, and each molecule has the spin that is lowest in it. Open shells are unrestricted, and so is a singlet saddle, pair's complex or molecule with a partly filled d shell, where ωB97X-D3(BJ) finds that lower. Those states were tested for stability only in that functional, from which the others start. The d⁰ molecules of Cr, Ru and Os were tested too, unless a doubt says otherwise, but are taken as open shells only where all four functionals prefer that by 8 kJ/mol or more, since exact exchange favours it. Other singlet molecules are restricted and untested. r²SCAN has no exact exchange, and usually puts barriers too low. Spin–orbit coupling is left out, but for the levels of free O, OH and halogen atoms, which are from separate first-order PBE0 runs in our DFT code.", "CCSD(T)": "On restricted Hartree–Fock orbitals with a frozen core, in def2-TZVPP, plus MP2's change on going to def2-QZVPP. It isn't extrapolated to a complete basis. Transition metals' outer s and p shells, and the d shells of Ga to Br and In to I, are correlated in these valence bases with no counterpoise correction, which overbinds their saddles and complexes (by up to 26 kJ/mol, or 39%, in a few tests in MP2).", "thermal_terms": "Ideal gases at 1 bar, of rigid rotors with unscaled harmonic vibrations, each in one conformer. The entropy of modes under about 100 cm⁻¹ is damped by Grimme's formula. All the methods share these terms."}, "known_errors": ["Against measurements on small molecules, ωB97M-V missed three of our five marks. Its reaction enthalpies are off by 7 kJ/mol on average (8%) in 27 cases with no transition metal, which passed, and by 20 (24%) in 14 with one, which missed. Its 16 rates of abstraction are off threefold on average, which passed. Its 12 other rates are off twentyfold, and their changes between like cases by 106%, which missed. The worst are its only two of transition metals: Ti(NMe2)4 with NH3 is ten million times too slow, for no known reason, and Fe(CO)4 with H2, which changes spin, 20,000 times too fast. Its 20 activation energies are off by 7 kJ/mol (42%), which missed. In that order CCSD(T), which lacks that Ti case, is off by 6%, 16%, elevenfold, eightfold and 21%. Four more cases have no calculated rate. Nearly all the rates are of silanes and germanes, and none is of Mo, W, Ru, Rh or Ir, nor of an exchange between centres, a silylation, an addition to an oxo or a transfer of O.", "In 47 random cases with a rate, most of them small, a separate search from other random starts gave one over ten times higher in 1 (2%), by 300,000 times, and over ten times lower in 2.", "DFT refines only the potential's lowest saddle for a stage, unless that fails. "], "molecules": {"VCl4": {"spin": "doublet", "reacting_bonds": ["V–Cl 2.12 Å, order 1.20"], "charges_e": ["V +0.34"], "dipole_D": 0.0, "symmetry_number": 12}, "AlI3": {"spin": "singlet", "reacting_bonds": ["Al–I 2.43 Å, order 1.29"], "charges_e": ["Al +0.35"], "dipole_D": 0.01, "symmetry_number": 6}, "VCl3I": {"spin": "doublet", "reacting_bonds": ["V–I 2.46 Å, order 1.32"], "charges_e": ["V +0.28"], "dipole_D": 0.56, "symmetry_number": 3}, "AlClI2": {"spin": "singlet", "reacting_bonds": ["Al–Cl 2.07 Å, order 1.26"], "charges_e": ["Al +0.41"], "dipole_D": 0.55, "symmetry_number": 2}}, "reaction_enthalpy_at_298_K_kJ_mol": {"ωB97M-V": -6.1, "PW6B95-D3(BJ)": -9.2, "PBE0-D3(BJ)": -6.7, "r²SCAN-D4": -10.0, "CCSD(T)": -13.5, "range": "7.4 kJ/mol, 81% of their mean size", "signs": "agree"}, "of_which_zero_point_kJ_mol": -0.1, "reaction_entropy_at_298_K_J_mol_K": 21.8, "ωB97M-V_reaction_free_energy_at_1_bar_kJ_mol": {"100 °C": -14.2, "200 °C": -16.3, "300 °C": -18.4, "400 °C": -20.6}, "paths": [{"whole_spin": "doublet", "tries": 192, "path": "The lowest found, which DFT didn't confirm whole, so it has no rate. A lower one may exist.", "stages": [{"no_saddle_in_DFT": "The potential has one between the reactants' complex and the products' complex. DFT converged one from it, but its descents didn't reach those minima.", "electronic_energy_of_the_potentials_saddle_over_the_free_reactants_kJ_mol": {"ωB97M-V": -44.3, "PW6B95-D3(BJ)": -55.6, "PBE0-D3(BJ)": -52.8, "r²SCAN-D4": -44.1, "range": "11.5 kJ/mol, 23% of their mean size", "signs": "agree"}}], "lowest_complexes_found": [{"what": "the products' complex", "enthalpy_over_the_free_reactants_at_298_K_kJ_mol": {"ωB97M-V": -57.2, "PW6B95-D3(BJ)": -70.3, "PBE0-D3(BJ)": -64.0, "r²SCAN-D4": -57.7, "range": "13.1 kJ/mol, 21% of their mean size", "signs": "agree"}, "entropy_at_298_K_J_mol_K": -163.7, "parting": ["V–Cl 2.53 Å, order 0.51", "Al–I 4.30 Å, order 0.00"], "forming": ["V–I 2.45 Å, order 1.43", "Al–Cl 2.19 Å, order 0.81"], "other_bonds_between_the_two": ["Cl–Al 2.27 Å, order 0.65"], "charge_on_the_first_reactants_atoms_e": -0.02, "spin_on_them": 1.06}, {"what": "an intermediate with both the old and the new bonds, off the path that was found", "enthalpy_over_the_free_reactants_at_298_K_kJ_mol": {"ωB97M-V": -40.1, "PW6B95-D3(BJ)": -51.2, "PBE0-D3(BJ)": -47.9, "r²SCAN-D4": -35.3, "range": "15.9 kJ/mol, 36% of their mean size", "signs": "agree"}, "entropy_at_298_K_J_mol_K": -161.6, "parting": ["V–Cl 2.31 Å, order 0.73", "Al–I 2.54 Å, order 0.82"], "forming": ["V–I 2.82 Å, order 0.63", "Al–Cl 2.28 Å, order 0.65"], "charge_on_the_first_reactants_atoms_e": 0.04, "spin_on_them": 0.99}]}], "run_times": ["search over shapes, conformers and spins, with the learned potential OrbMol-v2, 4 runs (4 to 5 atoms): 13 to 15 s each on 4 vCPUs (AMD EPYC, Intel Xeon).", "ωB97X-D3(BJ) relaxations and vibrations, and single points in four functionals, in PySCF, 2 runs (5 atoms): 1,473 to 1,544 s each on 16 vCPUs (AMD EPYC).", "ωB97X-D3(BJ) relaxations and vibrations, and single points in four functionals, in PySCF, 2 runs (4 atoms): 91 to 127 s each on 8 vCPUs (AMD EPYC).", "search for a reaction's path, with the learned potential OrbMol-v2, 2 runs (9 atoms): 258 to 324 s each on 16 vCPUs (AMD EPYC).", "ωB97X-D3(BJ) saddle search and vibrations, and single points in four functionals, in PySCF (9 atoms): 9,487 s on 16 vCPUs (AMD EPYC).", "ωB97X-D3(BJ) relaxation of a complex, its vibrations, and single points in four functionals, in PySCF, 2 runs (9 atoms): 5,154 to 5,419 s each on 16 vCPUs (AMD EPYC, Intel Xeon).", "CCSD(T) in a triple-zeta basis, and MP2 in that and a quadruple-zeta one, in PySCF, 2 runs (5 atoms): 1,259 to 4,521 s each on 16 vCPUs (AMD EPYC, Intel Xeon).", "CCSD(T) in a triple-zeta basis, and MP2 in that and a quadruple-zeta one, in PySCF, 2 runs (4 atoms): 207 to 289 s each on 8 vCPUs (AMD EPYC)."]}